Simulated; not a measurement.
{"series": "Adsorption of HfCl4 on β-Si₃N₄(0001), beyond DFT", "what_changes": "how the surface is ended", "about": "These values are gathered from the members' own records, and the series may have further members that aren't given here. A pair of members is compared in the methods that have both. The methods disagree on it if two put it in opposite orders, each by more than any stated margin, and it's otherwise too close to tell if one is within that margin. Signs are counted likewise. A percentage is null where the mean size is within the margin. Agreement between methods doesn't show that they're right.", "quantities": [{"quantity": "adsorption energy, in eV", "methods_and_checks": ["Plane-wave PAW DFT, with one adsorbate in a periodic slab's cell. A learned potential proposed the poses, r²SCAN+rVV10 relaxed the best, and the other functionals took its lowest structure, which they relaxed again on metals and left as it was elsewhere, so another form may be lower in them. Each value is for the lowest structure found in which the adsorbate stays whole, counted from the clean slab and the free adsorbate, and is negative for binding. A member that reacted in every start, or in effect in its lowest structure, is missing. Reactions weren't searched for and no barrier was calculated, so a member with no remark on a lower product may be only metastable too. Members can also differ in their cell, as each one's coverage shows, and unlike surfaces in their slab's thickness and in how fully they're ended. The methods beyond DFT are single points on r²SCAN+rVV10's structures. The RPA takes the whole slab and PBEsol's orbitals, and rSE adds renormalised single excitations. A CCSD(T)-corrected value is RPA+rSE's on the slab, or failing that r²SCAN+rVV10's, plus CCSD(T)'s difference from it on a capped cluster."], "members": [{"member": "bare β-Si₃N₄(0001)", "note": "0.7 per nm²; Hf bonded to the surface's N at 2.21 Å, with 3 Hf–Cl bonds much stretched; counted from a metastable form of the clean slab; in r²SCAN+rVV10 its class is unchecked against measurements; its own record has a doubt; in CCSD(T) its class is unchecked against measurements; a value beyond DFT has a doubt", "CCSD(T)-corrected": -5.92, "RPA+rSE": -5.78, "RPA": -5.72, "r²SCAN+rVV10": -5.81, "rev-vdW-DF2": -5.25, "RPBE-D3": -4.82, "HSE06-D3": -6.36, "ωB97M-V": -6.16}, {"member": "β-Si₃N₄(0001) with 6.0 Cl and 6.0 NH per nm²", "note": "0.7 per nm²; no bond to the surface; in r²SCAN+rVV10 its class is unchecked against measurements; in CCSD(T) its class is unchecked against measurements", "CCSD(T)-corrected": -0.35, "RPA+rSE": -0.34, "RPA": -0.29, "r²SCAN+rVV10": -0.33, "rev-vdW-DF2": -0.29, "RPBE-D3": -0.32, "HSE06-D3": -0.46, "ωB97M-V": -0.38}, {"member": "β-Si₃N₄(0001) with 6.0 F and 6.0 NH per nm²", "note": "0.7 per nm²; Hf bonded to the surface's F at 2.39 Å; in r²SCAN+rVV10 its class is unchecked against measurements; in CCSD(T) its class is unchecked against measurements", "CCSD(T)-corrected": -0.6, "RPA+rSE": -0.65, "RPA": -0.48, "r²SCAN+rVV10": -0.66, "rev-vdW-DF2": -0.49, "RPBE-D3": -0.48, "HSE06-D3": -0.77, "ωB97M-V": -0.72}, {"member": "β-Si₃N₄(0001) with 6.0 Si–H and 6.0 NH per nm²", "note": "0.7 per nm²; Hf bonded to the surface's H at 2.27 Å, hydrogen-bonded; in r²SCAN+rVV10 its class is unchecked against measurements; in CCSD(T) its class is unchecked against measurements", "CCSD(T)-corrected": -0.62, "RPA+rSE": -0.68, "RPA": -0.49, "r²SCAN+rVV10": -0.66, "rev-vdW-DF2": -0.57, "RPBE-D3": -0.67, "HSE06-D3": -0.89, "ωB97M-V": -0.74}, {"member": "β-Si₃N₄(0001) with 6.0 NH₂ and 6.0 NH per nm²", "note": "0.7 per nm²; Hf bonded to the surface's N at 1.99 Å, hydrogen-bonded, with 1 N–H bond of the slab opened; in r²SCAN+rVV10 its class is unchecked against measurements; in RPA+rSE its class is unchecked against measurements", "RPA+rSE": -1.5, "RPA": -1.33, "r²SCAN+rVV10": -1.58, "rev-vdW-DF2": -1.38, "RPBE-D3": -1.43, "HSE06-D3": -1.84, "ωB97M-V": -1.6}, {"member": "β-Si₃N₄(0001) with 6.0 OH and 6.0 NH per nm²", "note": "0.7 per nm²; Hf bonded to the surface's O at 1.96 Å, hydrogen-bonded, with 1 O–H bond of the slab opened; counted from a metastable form of the clean slab; in r²SCAN+rVV10 its class is unchecked against measurements; in RPA+rSE its class is unchecked against measurements", "RPA+rSE": -1.42, "RPA": -1.27, "r²SCAN+rVV10": -1.46, "rev-vdW-DF2": -1.21, "RPBE-D3": -1.12, "HSE06-D3": -1.6, "ωB97M-V": -1.57}], "agreement": {"margin": 0.05, "all methods": {"on_each_member's_sign": {"agree": 6, "disagree": 0}, "on_each_pair's_order": {"agree": 13, "disagree": 0, "too_close_to_tell": 2}}, "RPA against RPA+rSE": {"on_each_member's_sign": {"agree": 6, "disagree": 0}, "on_each_pair's_order": {"agree": 14, "disagree": 0, "too_close_to_tell": 1}, "mean_difference": 0.132, "mean_absolute_difference_as_percent_of_the_mean_size": 7.6, "mean_absolute_difference_in_changes_between_members_as_percent_of_their_mean_size": 3.4}, "r²SCAN+rVV10 against RPA+rSE": {"on_each_member's_sign": {"agree": 6, "disagree": 0}, "on_each_pair's_order": {"agree": 14, "disagree": 0, "too_close_to_tell": 1}, "mean_difference": -0.0217, "mean_absolute_difference_as_percent_of_the_mean_size": 1.8, "mean_absolute_difference_in_changes_between_members_as_percent_of_their_mean_size": 2.2}, "rev-vdW-DF2 against RPA+rSE": {"on_each_member's_sign": {"agree": 6, "disagree": 0}, "on_each_pair's_order": {"agree": 14, "disagree": 0, "too_close_to_tell": 1}, "mean_difference": 0.197, "mean_absolute_difference_as_percent_of_the_mean_size": 11.4, "mean_absolute_difference_in_changes_between_members_as_percent_of_their_mean_size": 9.0}, "RPBE-D3 against RPA+rSE": {"on_each_member's_sign": {"agree": 6, "disagree": 0}, "on_each_pair's_order": {"agree": 14, "disagree": 0, "too_close_to_tell": 1}, "mean_difference": 0.255, "mean_absolute_difference_as_percent_of_the_mean_size": 14.8, "mean_absolute_difference_in_changes_between_members_as_percent_of_their_mean_size": 18.7}, "HSE06-D3 against RPA+rSE": {"on_each_member's_sign": {"agree": 6, "disagree": 0}, "on_each_pair's_order": {"agree": 14, "disagree": 0, "too_close_to_tell": 1}, "mean_difference": -0.258, "mean_absolute_difference_as_percent_of_the_mean_size": 14.9, "mean_absolute_difference_in_changes_between_members_as_percent_of_their_mean_size": 9.8}, "ωB97M-V against RPA+rSE": {"on_each_member's_sign": {"agree": 6, "disagree": 0}, "on_each_pair's_order": {"agree": 13, "disagree": 0, "too_close_to_tell": 2}, "mean_difference": -0.133, "mean_absolute_difference_as_percent_of_the_mean_size": 7.7, "mean_absolute_difference_in_changes_between_members_as_percent_of_their_mean_size": 6.6}, "CCSD(T)-corrected against RPA+rSE": {"on_each_member's_sign": {"agree": 4, "disagree": 0}, "on_each_pair's_order": {"agree": 5, "disagree": 0, "too_close_to_tell": 1}, "mean_difference": -0.01, "mean_absolute_difference_as_percent_of_the_mean_size": 3.5, "mean_absolute_difference_in_changes_between_members_as_percent_of_their_mean_size": 4.0}}}]}